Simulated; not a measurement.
{"property": "local vibrational modes of a defect", "host": "4H-SiC", "formula": "SiC", "defect": "N on a site of C paired with a vacancy of Si", "symbol": "N_C–v_Si", "charge": "-1", "space_group_of_the_host": "P6_3mc", "series": ["Local modes of N on a site of C paired with another defect, in 4H-SiC", "Local modes of N_C–v_Si in 4H-SiC, by charge", "Local modes of N_C–v_Si(-1) across hosts"], "method": "Every value is calculated by DFT, and not measured, in the plane-wave PAW program VASP 6.6.1, and is in the meta-GGA r²SCAN unless it's under another method's name. The cell has 96 sites, on the lattice of r²SCAN in our DFT code, with one mean-value k-point, a cutoff of 500 eV and the PAW files C_GW_new, N_GW_new and Si. Its charge has a uniform background, and its forces no correction for that. Each run began with a rough one in PBEsol, from neutral atoms, whose mismatch in charge can set off a BRMIX warning there. The form and spin that it starts from were the lowest at this charge in HSE06, in a search of many sites, shapes and spins in our DFT code, on an earlier build, in which this charge is stable for some Fermi levels. That leaves out states whose carrier spreads into the host's bands. Such a search misses a lower form in about 4% of cases. r²SCAN relaxed that start, and moved the light atom (N#1) by ±0.02 Å along three axes. The other force constants began as the perfect supercell's in r²SCAN, with guessed springs for new bonds. Those that a local mode needs were then calculated, by further moves along it, until at least 95% of it lay along calculated moves. That analysis is by our own code. To compare methods, the screened hybrid HSE06 and the GGAs PBEsol and RPBE were each set to relax the defect in that cell, and to move one light atom there along its stiffest axis. All keep that one lattice. Each method's own would change its values. There is no dispersion term, spin–orbit coupling, temperature or zero-point expansion of the lattice.", "lab_check": "For modes of heavier atoms, r²SCAN passed a check against 45 measured lines in semiconductors, with none in an oxide. It found no mode for one. Its harmonic values of the rest were 2.0% off on average and 9% at worst, and its changes between defects in one host were 8% off, with the right sign in 269 of the 270 that were over 3%. HSE06 was about 2% off, and PBEsol and RPBE 3 to 4% too low. Over both H and heavier atoms, 45 isotope shifts were 4.6% off. Most of the measured lines were read in abstracts, reviews and tables, and no mode in a gap of the host's bands was among them.", "known_error": "In 95 defects in oxides, nitrides and other crystals with wide gaps, a cell of about twice this size changed local modes by 0.5% on average and 2.6% at most, but for one that relaxed otherwise. A 2×2×2 k-mesh changed those of about 120 defects by 0.2% on average and 3% at most. Harder PAW files at 950 eV changed 115 defects' modes by 0.5% on average and 7% at most. Moving every atom changed three defects' by at most 0.2%. A mode near a band's edge can count as local in one cell and not in another, and one can be missed if it's weakly localised, above all in a gap, or if it lies mostly on a displaced neighbour. Under 1,000 cm⁻¹ HSE06's values, which come from its forces, are now and then rough. ", "definitions": "A local mode here lies outside the perfect crystal's phonon bands (over 1% above their top, or in a gap and 2.5% clear of them), and has at least 30% of its kinetic energy on the light atoms and their neighbours. The defect's other atoms may have modes of their own, which are given apart, and only where they were calculated and lie over 2% above the bands. The point group is that of the atoms within about 3 Å of the defect, to 0.05 Å. Modes that it makes degenerate are given as one, at their mean, since the cell's shape and its k-points can split them, and can lower the point group too. Wavenumbers are harmonic unless they're called anharmonic, and are for each element's commonest isotope. Whether a mode shows in infrared absorption or Raman scattering isn't calculated. A light atom's force constants and own wavenumbers are with every other atom held, along its three principal axes, and aren't lines of a spectrum. Its quartiles are those of the wavenumbers among which its kinetic energy along that axis is shared once all atoms move. Inside the host's bands these are rough, since they rest mostly on the perfect crystal's force constants, and are no sharp lines. A small v is a vacancy.", "structure_in_r²SCAN": {"shape": "One N lies on a 4-fold site of C, with 3 Si at 1.76 to 1.77 Å. A 4-fold site of Si is empty, 2.17 Å from the N.", "point_group": "Cs", "atoms_Å": {"N#1": "0.000 0.000 0.000", "Si#2": "-0.204 -0.117 -1.748", "Si#3": "1.293 -0.985 0.696", "Si#4": "-0.204 1.613 0.695", "C#5": "-3.464 -0.054 0.056", "C#6": "-1.787 -1.035 2.742", "C#7": "-1.777 -2.967 0.057"}, "largest_force_left_eV/Å": 0.007}, "electrons_in_r²SCAN": {"net_spin_μB": 2, "moments_in_the_atoms'_spheres_μB": {"C#5": 0.36, "C#6": 0.24, "C#7": 0.35}, "least_gap_within_one_spin_at_the_k_point_eV": 1.03, "energies_of_other_net_spins_above_it_unrelaxed_eV": {"0 μB, with every electron paired (opposed spins weren't tried, and may lie lower)": 0.73, "4 μB": 2.45}}, "top_of_the_host's_phonon_bands_in_r²SCAN": "956 cm⁻¹, from the force constants of a perfect cell of 160 sites. Those lack the long-range field of the longest longitudinal optical waves, which may lie higher, or in a gap. Without that field a gap among the optical bands can also close, and a mode in it then isn't listed.", "local_modes": "In r²SCAN none was found about N#1, whose motion is shared among the host's own modes, or only weakly localised.", "light_atoms_in_r²SCAN": [{"atom": "N#1", "neighbours_Å": {"Si#2": 1.764, "Si#4": 1.768, "Si#3": 1.768}, "principal_axes": [{"axis": "-0.47 0.88 0.08", "force_constant_eV/Å²": 30.2, "own_wavenumber_cm⁻¹": 766, "quartiles_cm⁻¹": [770, 810, 870]}, {"axis": "-0.35 -0.10 -0.93", "force_constant_eV/Å²": 30.0, "own_wavenumber_cm⁻¹": 763, "quartiles_cm⁻¹": [770, 820, 860]}, {"axis": "0.81 0.46 -0.36", "force_constant_eV/Å²": 10.5, "own_wavenumber_cm⁻¹": 452, "quartiles_cm⁻¹": [350, 430, 550]}]}], "own_wavenumber_of_N#1_along_its_stiffest_axis": {"by_method_cm⁻¹": {"r²SCAN": 766, "HSE06": 773, "PBEsol": 753, "RPBE": 752}, "methods'_range_as_%_of_their_mean": 2.8}, "bonds_by_method_Å": {"mean from N#1 to Si#2, Si#4 and Si#3": {"r²SCAN": 1.767, "HSE06": 1.765, "PBEsol": 1.77, "RPBE": 1.773}}, "host_crystal": {"primitive_cell_Å": ["3.0779 0.0000 0.0000", "-1.5390 2.6655 0.0000", "0.0000 0.0000 10.0772"], "supercell_matrices": {"96 sites": [[4, 2, 0], [-2, 2, 0], [1, 2, 1]]}}, "run_times": ["r²SCAN relaxation, force constants and local modes, in VASP, in the small cell (95 atoms): 1,273 s on 16 vCPUs (AMD EPYC).", "HSE06 relaxation and displacements, in VASP, in the small cell (95 atoms): 1,681 s on 32 vCPUs (AMD EPYC).", "PBEsol relaxation and displacements, in VASP, in the small cell (95 atoms): 578 s on 16 vCPUs (AMD EPYC).", "RPBE relaxation and displacements, in VASP, in the small cell (95 atoms): 476 s on 16 vCPUs (AMD EPYC).", "r²SCAN single point at another spin, in VASP, in the small cell, 2 runs (95 atoms): 104 to 156 s each on 16 vCPUs (AMD EPYC)."]}